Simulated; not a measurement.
{"formula": "CmZn3As3", "space_group": "R-3", "property": "Bader charges", "method": {"name": "r²SCAN, with Bader's analysis of the density", "program": "our DFT code", "known_error": "In our tests on over 100 crystals, our DFT code's and VASP's mean charges of an element differed by 0.01 e in the median, and by about 0.3 e at most, in perchlorates, where our DFT code's match a calculation with all the electrons."}, "notes": ["A Bader charge is not an oxidation state: in a salt it's usually smaller, and in an alloy it also counts how the atoms share the space.", "Our own script averages the atoms' charges, and gives any maximum of the density on a bond between two like atoms of a non-metal or metalloid to those atoms.", "The values leave out spin–orbit coupling.", "The remaining notes are on the crystal's structure and ground state.", "Nearly all the compounds of Cm from which the hull is built are copies of like elements' compounds, so a missing competing phase is likelier than usual.", "With spin–orbit coupling a gap in r²SCAN is usually too narrow, so it needn't be nearer the real one than the gap without.", "r²SCAN can choose the wrong magnetic order, or give one to a crystal that really has none."], "caution": "The crystal's structure or ground state is in some doubt; see the notes after the results.", "values": {"mean_charges_e": {"Cm": 1.6, "Zn": 0.55, "As": -1.09}, "mean_basin_volumes_Å3": {"Cm": 20.6, "Zn": 14.9, "As": 28.8}}, "structure": {"cell": {"a": 7.144, "c": 20.638}, "sites": [["Cm", "6c", 0, 0, 0.1663], ["Zn", "18f", -0.0032, 0.3324, 0.2892], ["As", "18f", -0.0027, 0.3319, 0.7486]], "relaxed_in": "r²SCAN", "starting_structure": "a guess, made by putting other elements into another crystal's structure, with its cell estimated from like compounds, by learned potentials and a fit to DFT's volumes"}, "ground_state": {"method": "r²SCAN", "program": "our DFT code", "energy_above_hull_meV_per_atom": 0, "magnetic_order": "antiferromagnetic"}, "notes_on_the_results": {"notes": ["The remaining notes are on the crystal's structure and ground state.", "The ground state's band edges weren't searched for again with spin–orbit coupling, so its gap with that may be too wide.", "At its size, the gap in r²SCAN is typically 20 to 40% too narrow, by our tests, and can be under half the real one."]}, "run_times": {"this_property": ["Our DFT code, r²SCAN single point with Bader charges (28 atoms, 100 k-points, spin-polarised): 3.6 min on 16 vCPUs (Intel Xeon)."]}}